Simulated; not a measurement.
{"formula": "Fr2Li2P2S6", "space_group": "C2/m", "property": "Bader charges", "method": {"name": "r²SCAN+rVV10, with Bader's analysis of the density", "program": "our DFT code", "known_error": "In our tests on over 100 crystals, our DFT code's and VASP's mean charges of an element differed by 0.01 e in the median, and by about 0.3 e at most, in perchlorates, where our DFT code's match a calculation with all the electrons."}, "notes": ["Sites are numbered by element in the order of the structure's list, and are given only where an element's atoms differ by 0.05 e or more.", "A Bader charge is not an oxidation state: in a salt it's usually smaller, and in an alloy it also counts how the atoms share the space.", "Our own script averages the atoms' charges, and gives any maximum of the density on a bond between two like atoms of a non-metal or metalloid to those atoms.", "The values leave out spin–orbit coupling.", "The remaining notes are on the crystal's structure and ground state.", "Nearly all the compounds of Fr from which the hull is built are copies of like elements' compounds, so a missing competing phase is likelier than usual.", "The gap in r²SCAN+rVV10 is typically 20 to 30% too narrow, by our tests."], "structure": {"cell": {"a": 12.943, "b": 7.303, "c": 7.127, "beta": 98.52}, "sites": [["Fr", "4i", 0.1669, 0, 0.7429], ["Li", "4g", 0, 0.3108, 0], ["P", "4i", 0.4813, 0, 0.6502], ["S", "4i", 0.3811, 0, 0.1685], ["S", "8j", 0.0963, 0.2638, 0.3166]], "relaxed_in": "r²SCAN+rVV10", "starting_structure": "a guess, made by putting other elements into another crystal's structure, with its cell estimated from like compounds, by learned potentials and a fit to DFT's volumes"}, "values": {"mean_charges_e": {"Fr": 0.84, "Li": 0.88, "P": 1.3, "S": -1.01}, "charges_of_unlike_sites_e": {"S1": -1.04, "S2": -0.99}, "mean_basin_volumes_Å3": {"Fr": 43.5, "Li": 3.9, "P": 11.2, "S": 35.7}}, "ground_state": {"method": "r²SCAN+rVV10", "program": "our DFT code", "energy_above_hull_meV_per_atom": 22, "magnetic_order": "none"}, "run_times": {"this_property": ["Our DFT code, r²SCAN+rVV10 single point with Bader charges (12 atoms, 120 k-points): 13 s on 16 vCPUs (Intel Xeon)."]}}